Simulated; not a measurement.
{"material": "Pca2₁ HfO₂(100) on R-3c AlF₃(01-12)", "family": "junctions of semiconductors and insulators", "design": {"substrate": "AlF3", "film": "HfO2 Pca2_1", "fit": 1}, "method": "One abrupt interface between two stoichiometric slabs in vacuum, at 0 K, with the film strained to the substrate. Indices are on the axes of each space group's standard setting. Each crystal was relaxed beforehand in r²SCAN+rVV10 in VASP. The learned potential PET-MAD ranked its faces and endings, and with D3 chose the arrangement, and but for magnetic metals and some other magnets set the film's thinning and inner displacements and each slab's far face, which DFT holds as they are. r²SCAN+rVV10 in our DFT code (PAW, 480 eV, dipole correction) relaxed up to 6 Å on each side of the interface, and the same atoms of each slab alone, for up to three pairs of endings. The values are those of the pair with the highest work of separation less the cost of its two cuts, which is the potential's less what the bare slabs gain in DFT. Band edges are those of the unstrained bulk crystals in HSE06, plus any spin–orbit shift from r²SCAN in VASP, lined up by the atoms' potentials in each slab's middle, and followed to the interface along any field there.", "check_against_measurements": {"summary": "The valence offsets were compared with published measurements on 103 pairs, whatever face was measured, and the conduction offsets on 40, many of them derived from measured gaps. They were 0.91 and 0.93 eV off (root mean square). Half of the valence offsets were within 0.38 eV, but 19 missed by over 1 eV, and the worst by 3.9 eV. Sorted afterwards, those with a face that is said to be made neutral by a partly filled plane, or with a warning of a field, did no better than predicting no change, and those with a gap of over 6 eV were about 1.2 eV off. The work and the dipole are unchecked. About a fifth of the library was added after this comparison: most of its magnets, ordered alloys and semimetals, every crystal of over 24 atoms, and those with Pr, Nd or a noble gas.", "properties": {"valence offset": {"bar": "missed, with a mean error in a change of 0.92 eV, against a bar of 0.35 and 1.76 for predicting no change", "least_change_taken_as_resolved": "0.95 eV"}, "conduction offset": {"bar": "missed, with a mean error in a change of 0.70 eV, against a bar of 0.35 and 1.42 for predicting no change", "least_change_taken_as_resolved": "0.95 eV"}}}, "known_limit": "Our DFT code often warns that a k-mesh, which is shifted off Γ, lacks the crystal's symmetry. For 107 bulk crystals with that warning, the HSE06 gaps were within 0.1 eV of VASP's. Its effect on the slabs is untested.", "warnings": ["Nothing tests how far the two crystals would react in time, or whether this interface could be grown. Other faces, endings or oxygen contents can give very different values."], "caution": "Some of these results are doubtful; see the notes after them.", "substrate": {"formula": "AlF3", "space_group": "R-3c", "lattice_lengths_A": [4.795, 4.795, 12.48], "face": "(01-12)", "cells_in_the_ending": 1, "outer_planes_before_relaxing": "F, F₂ at 1.4 Å, Al₂ at 1.7 Å, F₂ at 2.1 Å (the cut goes through a plane of F₂, and leaves it partly filled, with F)", "on_the_relaxed_bare_face": "each element's outermost atom lies at a depth of 0.0 Å for F and 1.6 Å for Al", "hse06_gap_eV": 10.75, "r2scan_rvv10_gap_without_spin_orbit_coupling_eV": 9.22, "spin_orbit_coupling_included": false, "bare_ionisation_energy_eV": 13.55, "bare_electron_affinity_eV": 2.81}, "film": {"formula": "HfO2", "space_group": "Pca2_1", "lattice_lengths_A": [5.223, 5.015, 5.037], "face": "(100)", "cells_in_the_ending": 1, "outer_planes_before_relaxing": "O, O at 0.5 Å, Hf at 1.1 Å, Hf at 1.4 Å (the cut goes through a plane of O₂, and leaves it partly filled, with O)", "on_the_relaxed_bare_face": "each element's outermost atom lies at a depth of 0.0 Å for O and 0.9 Å for Hf", "note": "The lattice lengths are the unstrained crystal's, and the bare levels the strained film's.", "hse06_gap_eV": 6.04, "r2scan_rvv10_gap_without_spin_orbit_coupling_eV": 4.95, "spin_orbit_coupling_included": true, "bare_ionisation_energy_eV": 8.8, "bare_electron_affinity_eV": 2.76}, "fit": "1 cell of HfO₂(100) on 1 of AlF₃(01-12), with [010] along [2-1-10], in 24.0 Å² and 90 atoms; the film is strained by −0.8% and −4.4% in the plane and +2.4% along its normal", "values": {"valence_offset_eV": 3.16, "conduction_offset_eV": -1.54, "work_of_separation_J_per_m2": 1.83, "shortest_distance_across_A": 1.83, "interface_dipole_eV": -1.59, "alignment": "straddling (type I), with the lower conduction edge in HfO₂ and the higher valence edge in HfO₂"}, "standard_errors": {}, "definitions": {"valence_offset_eV": "The film's valence edge less the substrate's.", "conduction_offset_eV": "The film's conduction edge less the substrate's.", "work_of_separation_J_per_m2": "The energy to part the interface into two relaxed slabs, with the film still strained.", "shortest_distance_across_A": "The shortest distance between an atom of the substrate and one of the film.", "interface_dipole_eV": "How far joining raises the film's levels against the substrate's, from where a common vacuum level puts them."}, "search": ["the learned potential PET-MAD, with D3's dispersion, relaxed 32 placings, and has a work of separation of 1.76 J/m² for this one", "AlF₃ ends, before relaxing and in one cell of its face, in F, F₂ at 1.4 Å, Al₂ at 1.7 Å, F₂ at 2.1 Å (the cut goes through a plane of F₂, and leaves it partly filled, with F)", "HfO₂ ends, before relaxing and in one cell of its face, in O, O at 0.5 Å, Hf at 1.1 Å, Hf at 1.4 Å (the cut goes through a plane of O₂, and leaves it partly filled, with O)"], "other_endings": [], "bonding": "shortest distance across 1.83 Å (O–Al, the film's atom first); contacts within 1.17 times their covalent radii and 0.7 Å of both atoms' shortest: O–Al 4.2 per nm² at 1.83 Å, Hf–F 12.5 per nm² at 2.22–2.48 Å", "structure": {"cell_A": [[4.795, 0.0, 0.0], [0.0, 4.997, 0.0], [0.0, 0.0, 53.76]], "symbols": "F F F Al Al F F F F F F Al Al F F F F F F Al Al F F F F F F Al Al F F F F F F Al Al F F F F F F Al Al F F F O O Hf Hf O O O O Hf Hf O O O O Hf Hf O O O O Hf Hf O O O O Hf Hf O O O O Hf Hf O O O O Hf Hf O O", "substrate_atoms": 48, "positions_from_the_learned_potential_A": [[4.31, 1.12, 7.24], [1.52, 2.05, 8.62], [1.11, 4.5, 8.57], [0.03, 0.99, 8.82], [2.39, 3.46, 9.17], [3.43, 4.88, 9.29], [3.85, 2.48, 9.33], [1.85, 3.39, 10.82], [0.47, 0.88, 10.68], [3.83, 4.3, 12.11], [3.35, 1.81, 12.12], [2.4, 3.29, 12.52], [0.01, 0.79, 12.44], [0.96, 2.27, 12.83], [1.44, 4.77, 12.83], [4.31, 0.69, 14.21], [2.88, 3.19, 14.21], [1.44, 1.61, 15.59], [0.96, 4.11, 15.59], [4.8, 0.59, 15.94], [2.4, 3.09, 15.94], [3.35, 4.57, 16.29], [3.84, 2.07, 16.29], [1.91, 2.99, 17.67], [0.48, 0.49, 17.67], [3.84, 3.91, 19.05], [3.35, 1.41, 19.05], [2.4, 2.89, 19.4], [4.8, 0.4, 19.4], [0.96, 1.88, 19.75], [1.44, 4.38, 19.75], [4.31, 0.3, 21.13], [2.88, 2.8, 21.13], [1.45, 1.2, 22.48], [0.95, 3.7, 22.52], [0.01, 0.19, 22.87], [2.4, 2.68, 22.85], [3.35, 4.18, 23.22], [3.85, 1.68, 23.2], [1.88, 2.52, 24.58], [0.52, 0.15, 24.61], [3.91, 3.46, 25.78], [3.39, 0.99, 25.85], [2.48, 2.47, 26.26], [4.77, 4.91, 26.34], [1.07, 1.4, 26.84], [1.53, 3.96, 26.53], [3.39, 2.44, 27.9], [3.93, 2.58, 46.52], [1.58, 0.3, 46.33], [2.79, 3.9, 45.58], [0.3, 1.46, 45.33], [1.32, 3.05, 44.66], [3.83, 0.11, 44.38], [3.82, 2.61, 43.87], [1.29, 0.62, 43.49], [0.28, 3.9, 42.92], [2.84, 1.42, 42.54], [1.9, 3.2, 42.0], [4.16, 0.13, 41.53], [4.17, 2.63, 41.25], [1.93, 0.76, 40.72], [2.85, 3.9, 40.23], [0.25, 1.4, 39.84], [1.18, 3.25, 39.35], [3.72, 0.13, 38.78], [3.72, 2.62, 38.62], [1.17, 0.75, 38.05], [0.25, 3.9, 37.55], [2.85, 1.4, 37.17], [1.93, 3.25, 36.67], [4.18, 0.13, 36.1], [4.18, 2.62, 35.95], [1.93, 0.76, 35.37], [2.85, 3.9, 34.88], [0.25, 1.4, 34.5], [1.18, 3.25, 34.0], [3.72, 0.12, 33.44], [3.73, 2.61, 33.26], [1.17, 0.76, 32.68], [0.25, 3.9, 32.19], [2.85, 1.41, 31.82], [1.94, 3.27, 31.35], [4.17, 0.14, 30.78], [4.13, 2.62, 30.55], [1.94, 0.72, 29.92], [2.85, 3.93, 29.47], [0.27, 1.43, 29.18], [1.2, 3.13, 28.81], [4.14, 4.96, 28.07]], "relaxed_positions_A": [[4.31, 1.12, 7.24], [1.52, 2.05, 8.62], [1.11, 4.5, 8.57], [0.03, 0.99, 8.82], [2.39, 3.46, 9.17], [3.43, 4.88, 9.29], [3.85, 2.48, 9.33], [1.85, 3.39, 10.82], [0.47, 0.88, 10.68], [3.83, 4.3, 12.11], [3.35, 1.81, 12.12], [2.4, 3.29, 12.52], [0.01, 0.79, 12.44], [0.96, 2.27, 12.83], [1.44, 4.77, 12.83], [4.31, 0.69, 14.21], [2.88, 3.19, 14.21], [1.44, 1.61, 15.59], [0.96, 4.11, 15.59], [4.8, 0.59, 15.94], [2.4, 3.09, 15.94], [3.35, 4.57, 16.29], [3.84, 2.07, 16.29], [1.91, 2.99, 17.67], [0.48, 0.49, 17.67], [3.84, 3.91, 19.05], [3.35, 1.41, 19.05], [2.4, 2.89, 19.4], [4.8, 0.4, 19.4], [0.96, 1.88, 19.75], [1.44, 4.38, 19.75], [4.31, 0.3, 21.13], [2.88, 2.8, 21.13], [1.45, 1.2, 22.48], [0.95, 3.71, 22.52], [0.0, 0.2, 22.87], [2.39, 2.69, 22.85], [3.35, 4.18, 23.22], [3.84, 1.68, 23.2], [1.88, 2.53, 24.57], [0.52, 0.15, 24.6], [3.91, 3.46, 25.78], [3.39, 1.0, 25.85], [2.49, 2.47, 26.25], [4.77, 4.92, 26.34], [1.07, 1.41, 26.84], [1.53, 3.97, 26.53], [3.38, 2.44, 27.9], [3.93, 2.58, 46.51], [1.58, 0.3, 46.33], [2.79, 3.89, 45.58], [0.3, 1.45, 45.32], [1.32, 3.04, 44.66], [3.83, 0.1, 44.37], [3.82, 2.6, 43.86], [1.29, 0.61, 43.49], [0.28, 3.89, 42.91], [2.84, 1.41, 42.54], [1.9, 3.2, 42.0], [4.16, 0.12, 41.53], [4.17, 2.63, 41.25], [1.93, 0.75, 40.72], [2.85, 3.89, 40.22], [0.25, 1.39, 39.84], [1.18, 3.24, 39.34], [3.72, 0.12, 38.77], [3.72, 2.61, 38.62], [1.17, 0.74, 38.04], [0.25, 3.89, 37.55], [2.85, 1.39, 37.16], [1.93, 3.25, 36.67], [4.18, 0.12, 36.1], [4.18, 2.62, 35.94], [1.93, 0.75, 35.37], [2.85, 3.89, 34.87], [0.25, 1.39, 34.49], [1.18, 3.24, 33.99], [3.71, 0.12, 33.43], [3.72, 2.61, 33.26], [1.16, 0.77, 32.67], [0.25, 3.88, 32.19], [2.85, 1.4, 31.82], [1.95, 3.28, 31.36], [4.17, 0.14, 30.78], [4.14, 2.61, 30.56], [1.95, 0.72, 29.92], [2.86, 3.93, 29.47], [0.28, 1.43, 29.18], [1.2, 3.13, 28.83], [4.14, 4.96, 28.06]], "largest_force_eV_per_A": 0.021}, "notes_on_the_results": {"warnings": ["AlF₃'s bare levels, and so the dipole, are those of its partly filled plane, and may be far from a real surface's. So may the line-up, where the crystals hardly bond.", "In the slab of HfO₂, the elements' potentials have shifted from the bulk's by amounts that differ by 0.25 eV, and their mean places its edges.", "HfO₂'s bare levels, and so the dipole, are those of its partly filled plane, and may be far from a real surface's. So may the line-up, where the crystals hardly bond."]}, "run_times": ["structure search with the learned potential PET-MAD and D3 (90 atoms): 251 s on 16 vCPUs (Intel Xeon).", "r²SCAN+rVV10 potentials and edges of a bulk crystal in our DFT code, 2 runs (8 to 12 atoms): 9 to 10 s each on 16 vCPUs (AMD EPYC, Intel Xeon).", "HSE06 band edges of a bulk crystal in our DFT code, 2 runs (8 to 12 atoms): 10 to 11 s each on 16 vCPUs (AMD EPYC, Intel Xeon).", "r²SCAN+rVV10 relaxation of a slab in our DFT code, 3 runs (42 to 90 atoms): 57 to 229 s each on 16 vCPUs (Intel Xeon).", "r²SCAN+rVV10 single point of a slab in our DFT code, 3 runs (42 to 90 atoms): 28 to 116 s each on 16 vCPUs (Intel Xeon)."]}